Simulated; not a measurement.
{"formula": "SrAcAl3O7", "space_group": "Cmm2", "property": "orbital make-up of the electronic states", "method": {"name": "r²SCAN, with Löwdin's projections of the states", "program": "our DFT code", "known_error": "In our tests on 61 crystals, our DFT code and VASP agreed within 0.05 eV on a centre and 1 point on a share nine times in ten, but another choice of orbitals often changes a share by 10 to 60% of itself, and typically moves a centre by 0.1 eV, or by 0.3 for an early metal's d and 0.7 for a metal's p."}, "notes": ["Our DFT code projects the states on free atoms' orbitals, made orthogonal by Löwdin's method, and our own script averages over energy, so counts and shares are approximate.", "A shell's centre is the mean energy of the middle 80% of its filled states, over all its element's atoms, and its marks are the means around their 10% and 90% points. Its count includes its share of the bonds, so a formally empty shell has one too.", "What a shell has below the lowest energy that is counted, as in the 2s bands of N, O and F, is left out, so its count can be short.", "Energies are from the valence-band top, and states are counted down to −12 eV. A shell may have gaps between its marks, so its centre is a mean and needn't be a level. Weight in a distant band can pull a mark far out, and the centre too.", "The shares of the highest filled and the lowest empty state are means over any states that are degenerate with them. Those within 0.3 eV can differ, since a flatter band nearby can outweigh that state.", "The empty d shell of Sr is projected on for the shares, and not for the counts.", "The d shells of Sr and Ac are wide enough to take in part of the neighbours' states, so their weight in the filled states can be too high.", "The f shell of Ac is empty in the free atom, so its count is mixed in from other states, and its weight in the filled states depends much on the projection.", "The values leave out spin–orbit coupling.", "The remaining notes are on the crystal's structure and ground state.", "The gap in r²SCAN is typically 20 to 30% too narrow, by our tests."], "caution": "Some of these results are doubtful; see the notes after them.", "structure": {"cell": {"a": 11.136, "b": 11.365, "c": 5.302}, "sites": [["Sr", "4d", 0.16, 0, 0], ["Al", "4c", 0.25, 0.25, 0.4847], ["Al", "4d", 0.355, 0, 0.4529], ["Al", "4e", 0, 0.1395, 0.525], ["Ac", "4e", 0, 0.3347, 0.9828], ["O", "2a", 0, 0, 0.6581], ["O", "2b", 0, 0.5, 0.3207], ["O", "4d", 0.3615, 0, 0.7803], ["O", "4e", 0, 0.1424, 0.1988], ["O", "8f", 0.1243, 0.2109, 0.6704], ["O", "8f", 0.2077, 0.3743, 0.3038]], "relaxed_in": "r²SCAN", "starting_structure": "a guess, made by putting other elements into another crystal's structure, and relaxing or resizing it with learned potentials"}, "values": {"filled_shells": {"Al 3p": {"electrons_per_atom": 0.7, "centre_eV": -2.83, "lower_mark_eV": -4.3, "upper_mark_eV": -1.4}, "Ac 6d": {"electrons_per_atom": 1.0, "centre_eV": -2.1, "lower_mark_eV": -4.1, "upper_mark_eV": -0.7}, "Ac 5f": {"electrons_per_atom": 0.4, "centre_eV": -1.73, "lower_mark_eV": -4.3, "upper_mark_eV": -0.3}, "O 2p": {"electrons_per_atom": 5.2, "centre_eV": -1.78, "lower_mark_eV": -4.0, "upper_mark_eV": -0.4}}, "shares_within_0.3_eV_of_the_valence_band_top_percent": {"O 2p": 91, "Ac 5f": 1, "Al 3p": 1, "Sr 4d": 1, "Ac 6d": 1, "the rest": 4}, "shares_within_0.3_eV_of_the_conduction_band_bottom_percent": {"Ac 6d": 6, "O 2p": 6, "Sr 4d": 3, "Al 3p": 2, "Ac 5f": 1, "the rest": 82}, "shares_of_the_highest_filled_state_percent": {"O 2p": 91, "Ac 5f": 2, "Al 3p": 1, "Ac 6d": 1, "the rest": 5}, "shares_of_the_lowest_empty_state_percent": {"Ac 6d": 5, "O 2p": 3, "Sr 4d": 3, "Al 3p": 1, "the rest": 87}}, "ground_state": {"method": "r²SCAN", "program": "our DFT code", "energy_above_hull_meV_per_atom": 0, "magnetic_order": "none"}, "notes_on_the_results": {"notes": ["The rest of the states lies in shells that aren't named, such as most elements' outer s, or in no orbital, as between the atoms. At the conduction-band bottom it is so large that the named shells are a poor description. Most metals' empty p shells aren't projected on, so their neighbours' counts and shares take in part of that weight."]}, "run_times": {"this_property": ["Our DFT code, r²SCAN single point with density of states, 2 runs (24 atoms, 80 k-points, 539-point k-mesh for the density of states): 2.2 to 2.3 min each on 16 vCPUs (Intel Xeon).", "Of these, the runs added for the analysis of the shells (methods run: r²SCAN) used 36 vCPU-minutes.", "Of these, the runs added for the analysis of the band edges (methods run: r²SCAN) used 37 vCPU-minutes.", "A calculation may also rest on runs that weren't added for it."]}}